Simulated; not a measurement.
{"what": "One Ne atom of 25 eV hits amorphous SiO₂ with 1.4 free OH per nm², along the normal, as an ion from a plasma would", "aimed_at": "a point 0.1 Å from the highest Si atom", "series": "Other records change one of the energy, the projectile, the angle, the aim and the surface.", "method": "Born–Oppenheimer dynamics on r²SCAN forces from plane-wave PAW DFT in VASP, at a cutoff of 400 eV, with the PAW files O_GW_new, Si_GW, H_GW and Ne_GW, the Γ point, Gaussian smearing of 0.08 eV and no dipole correction. Our script moved the atoms by velocity Verlet, with a varying time step. The slab was relaxed in r²SCAN, to forces of 0.12 eV/Å, and starts at rest, with no thermal or zero-point motion. The Ne arrives as a neutral atom with 25 eV far from the surface, and stands for an ion that has been neutralised on its way in. The atoms at the slab's back are on weak springs, with friction and a mass of at least 16 daltons, so that they take up the shock as a deep solid would. Atoms over 6.8 Å to the side of the first contact have a weaker friction, which takes up what would have spread sideways, unless the projectile has touched them or they're off their sites. Spin-polarised states are tried as atoms come loose. They're also tried every 70 steps while a bond is broken. If a trial's state is lower, and the atom or group that gains the moment is loose, that gets the difference back as motion, having been pulled back by too high a state. Otherwise the difference is lost. Whatever comes clear of the slab is taken out of the cell, and its energy is corrected for the rest of its way by calculating it and the slab apart. The run ends 60 fs after the last atom had 1 eV or was on its way out, or at a limit of time or steps. It goes on for up to 510 fs after the hardest collision while a halogen, or a projectile heavier than He, is driven in and most of the energy is potential, since it may then rebound. If a bond has changed, an atom other than H is over 2 Å from its place, or the slab has gained or lost an atom, it's then relaxed with its back held, which is a sudden quench.", "surface": "The slab was cut from a glass that the learned potential PET-MAD-S 1.6 quenched from the melt, and that r²SCAN+rVV10 relaxed to zero stress. Its lower part is held, and the cut bonds there are capped with H or OH. That potential chose which silanols to condense, and annealed the top, and r²SCAN+rVV10 then chose among several forms. This is one patch of 1.5 nm² of one glass, whose sites differ from each other and from other patches'. It has strained small rings, and hollows about 5 Å deep. Its two silanols are a vicinal pair, with no hydrogen bond. One top Si is strongly flattened, and may be unusually reactive. For this impact it was repeated sideways, to 2 times the area. The cell is Si₅₈O₁₁₆H₁₆, over 290 Å², and 10.0 Å thick. Here only 38 atoms count as its back, and the rest are free.", "known_errors": "This is one trajectory, and no yield or mean. The first collision changes smoothly with the aim and the energy, but what leaves and what damage stays can change wholly with a shift of a few tenths of an Å, as a real surface's vibrations would bring. The surface is undamaged, where one under a plasma is soon disordered. The electrons stay in their ground state, so an ion's neutralisation energy and any heating of the electrons are left out. Along the part of its path that lies no more than 1 Å outside the slab, Lindhard and Scharff's formula puts the projectile's loss to them at 0.7 eV (3% of its energy), which is only a rough guide for so slow an atom, and ignores the slab's gap, which should lessen it. The usual cells' sizes and frictions were tested with the learned potential NEP89 and a ZBL repulsion, on 780 impacts of Ar at 25 to 75 eV on 13 surfaces, against cells of about 800 to 1,500 atoms, which for the amorphous ones were wider but no deeper. The projectile's fate was the same in 97%, and the energy that it kept differed by a mean 0.4% of the impact's. Where either cell lost an atom off its top, both lost as many in about 70%. The counts of broken bonds differed by 28% of their mean. This sort of impact hasn't been checked against measurements.", "doubts": ["Some of these results are doubtful; see the notes after them."], "depths": "Depths count down from the host's top, which is the highest atom of its own elements in the slab at rest, outside any loose molecule, and are negative above that. Bonds are judged by distance.", "first_atoms_near_the_line_of_flight_in_r²SCAN": [{"atom": "O", "depth_Å": 0.0, "off_the_line_by_Å": 1.28, "bonded_to": "1 Si and 1 H", "its_shortest_bond_Å": 0.97, "Bader_charge_e": -1.51}, {"atom": "H", "depth_Å": -0.15, "off_the_line_by_Å": 1.96, "bonded_to": "1 O", "its_shortest_bond_Å": 0.97, "Bader_charge_e": 0.72}, {"atom": "Si", "depth_Å": 0.97, "off_the_line_by_Å": 0.1, "bonded_to": "4 O", "its_shortest_bond_Å": 1.62, "Bader_charge_e": 3.21}, {"atom": "O", "depth_Å": 0.55, "off_the_line_by_Å": 1.53, "bonded_to": "2 Si", "its_shortest_bond_Å": 1.66, "Bader_charge_e": -1.6}], "outcome_in_r²SCAN": "The Ne is reflected, and keeps 7.78 eV (31.1% of its energy). Nothing else leaves within 276 fs. No bond is left broken or new.", "the_trajectory_in_r²SCAN": {"fs": 276, "steps": 245, "the_projectile's_greatest_depth_Å": -0.08, "its_closest_approaches_Å": {"H": 2.13, "O": 1.6, "Si": 1.25}, "what_came_clear": [{"what": "Ne", "through": "the top", "clear_after_fs": 51, "kinetic_energy_far_away_eV": 7.78, "degrees_from_the_normal": 54, "turned_by_degrees": 126, "cost_of_the_rest_of_its_way_when_taken_out_eV": 0.02}], "greatest_kinetic_energy_of_one_of_the_slab's_atoms_eV": {"O": {"in_the_trajectory": 4.15, "from_a_head-on_collision_of_two_free_atoms": 24.67}, "Si": {"in_the_trajectory": 4.71, "from_a_head-on_collision_of_two_free_atoms": 24.33}, "H": {"in_the_trajectory": 1.11, "from_a_head-on_collision_of_two_free_atoms": 4.53}}, "where_the_energy_is_at_the_end_eV": {"the_motion_of_all_that_left": 7.78, "the_motion_of_all_that_stayed": 8.17, "potential_energy": 5.58, "taken_up_by_friction": 4.21, "lost_by_the_total's_error": -0.75}, "some_steps": {"columns": ["fs", "the projectile's depth, Å", "its kinetic energy, eV", "its nearest atom, Å", "the slab's kinetic energy, eV", "the potential energy, eV"], "rows": [[0.8, -2.52, 25.0, "O 2.83", 0.0, 0.0], [5.1, -1.87, 24.72, "O 2.27", 0.0, 0.25], [9.3, -1.23, 22.63, "O 1.80", 0.08, 2.24], [14.0, -0.59, 16.01, "Si 1.58", 1.68, 7.24], [18.7, -0.16, 5.71, "Si 1.25", 6.23, 13.09], [21.2, -0.08, 3.71, "Si 1.32", 9.46, 11.76], [30.1, -0.3, 6.39, "O 2.01", 10.99, 7.59], [37.6, -0.65, 7.57, "O 2.33", 9.92, 7.51], [45.1, -1.03, 7.8, "O 2.82", 7.44, 9.76], [85.6, null, null, null, 7.29, 9.87], [247.2, null, null, null, 7.5, 6.9]]}}, "the_hardest_collision": {"about": "The step with the greatest force on the projectile, before anything had left. Its potential energy counts from the slab at rest and the projectile far away, and is a single point in each method on r²SCAN's structures.", "fs": 18.7, "depth_Å": -0.16, "nearest_atom": "Si", "distance_Å": 1.25, "the_projectile's_kinetic_energy_eV": 5.71, "potential_energy_eV": {"r²SCAN": 13.09, "r²SCAN+rVV10": 13.01, "PBEsol": 12.94, "RPBE": 13.94}, "the_methods'_spread": "1.00 eV, which is 4% of the impact's energy"}, "starting_structure": {"about": "36 atoms at and beneath the first contact, relaxed in r²SCAN. All places are in Cartesian Å, with x and y from the aim, and z from the host's top. The line of flight crosses x = y = 0 at z = -0.97.", "cell": [[11.864, 12.041, 0.0], [-12.232, 12.041, 0.0], [0.0, 0.0, 24.0]], "r²SCAN_gap_on_these_k-points_eV": 5.86, "atoms": ["H 0.15 -1.95 0.15", "O 0.62 -1.12 0.00", "O -4.28 0.32 -0.36", "H -4.22 1.28 -0.50", "O 0.68 1.37 -0.55", "O -3.68 -2.16 -0.64", "O -2.69 -4.56 -0.69", "O -1.71 -0.21 -0.81", "Si -0.09 -0.03 -0.97", "O 3.04 3.17 -1.00", "Si -3.26 -0.65 -1.16", "Si -3.99 -3.67 -1.21", "Si 1.74 2.24 -1.49", "O -1.26 5.05 -1.60", "O 0.74 3.30 -2.20", "O 2.42 1.05 -2.39", "O 0.22 -0.27 -2.58", "O -1.36 -4.80 -2.70", "Si -0.22 4.47 -2.77", "O -3.43 -0.49 -2.79", "O -4.22 -3.36 -2.79", "Si 1.68 -0.12 -3.28", "O 2.29 -1.66 -3.39", "O 2.58 -4.38 -3.60", "Si -3.84 0.62 -3.90", "O -1.13 3.86 -3.97", "O -2.63 1.71 -3.98", "Si -1.08 -4.12 -4.14", "O 0.27 -3.23 -4.16", "Si 1.88 -3.02 -4.22", "O 4.42 0.78 -4.38", "Si -2.53 3.24 -4.48", "O -2.35 -3.16 -4.55", "O 1.80 0.52 -4.79", "O -4.03 0.06 -5.41", "Si 3.24 0.75 -5.52"]}, "notes_on_the_results": {"doubts": ["The total energy rose by up to 0.75 eV (3% of the impact's energy)."]}, "run_times": ["r²SCAN relaxation in VASP, 2 runs (190 atoms): 3,736 to 6,048 s each on 32 vCPUs (Intel Xeon).", "single points of a free atom or molecule in VASP, in several spin states (r²SCAN) (1 atoms): 35 s on 16 vCPUs (AMD EPYC).", "a leg of a r²SCAN trajectory in VASP, 4 runs (191 atoms): 1,357 to 7,365 s each on 32 vCPUs (Intel Xeon).", "single points in VASP (r²SCAN, r²SCAN+rVV10, PBEsol, RPBE), 2 runs (190 to 191 atoms): 674 to 1,054 s each on 32 vCPUs (AMD EPYC, Intel Xeon).", "single points of a free atom or molecule in VASP, in several spin states (r²SCAN, r²SCAN+rVV10, PBEsol, RPBE) (1 atoms): 72 s on 16 vCPUs (AMD EPYC).", "r²SCAN single point in VASP, with Bader's charges by critic2 (190 atoms): 335 s on 32 vCPUs (AMD EPYC)."]}